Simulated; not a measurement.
{"material": "Fm-3m Ag(111) on P2₁/c La₂SiO₅(100)", "family": "metals on semiconductors and insulators", "design": {"substrate": "La2SiO5", "film": "Ag", "fit": 1}, "method": "One abrupt interface between two stoichiometric slabs in vacuum, at 0 K, with the film strained to the substrate. Indices are on the axes of each space group's standard setting. Each crystal was relaxed beforehand in r²SCAN+rVV10 in VASP. The learned potential PET-MAD ranked its faces and endings, and with D3 chose the arrangement, and but for magnetic metals and some other magnets set the film's thinning and inner displacements and each slab's far face, which DFT holds as they are. r²SCAN+rVV10 in our DFT code (PAW, 480 eV, dipole correction) relaxed up to 6 Å on each side of the interface, and the same atoms of each slab alone, for up to three pairs of endings. The values are those of the pair with the highest work of separation less the cost of its two cuts, which is the potential's less what the bare slabs gain in DFT. Band edges are those of the unstrained bulk crystals in HSE06, plus any spin–orbit shift from r²SCAN in VASP, lined up by the atoms' potentials in each slab's middle, and followed to the interface along any field there.", "check_against_measurements": {"summary": "The barriers were compared with published measurements on 249 pairs, whatever face was measured and with a pair's two barriers related by its measured gap, and were 0.45 eV off for electrons and 0.53 for holes (root mean square), with the largest misses on wide gaps. Their differences between two substrates under one metal beat predicting none, though for electrons only narrowly without the gaps of over 5 eV, but those between two metals on one substrate didn't: they were 0.44 eV off against 0.38, though 70% of those measured at 0.2 eV or more had the right sign. The works were compared with those of 62 pairs, mostly from liquid drops on ceramics or glass and then raised by 28% (the median by which the solid metals' calculated surface energies exceed their liquids' measured surface tensions), and were 0.76 J/m² too high on average, most of all on nitrides, SiC and diamond, and their differences were worse than predicting none (1.04 against 0.54 J/m²). The dipole is unchecked. Where two metals' barriers were calculated to differ by 0.65 eV or more, the measured difference was typically a third of that, so a ranking of metals is the calculation's, and may not hold in real contacts. The 25 electron barriers that were calculated at 0.6 eV or less, with 1.5 eV or more for holes, were 0.5 eV too low on average. About a fifth of the library was added after this comparison: most of its magnets, ordered alloys and semimetals, every crystal of over 24 atoms, and those with Pr, Nd or a noble gas. Eleven electron barriers with those metals, seven of them Cr's, were then 0.77 eV off, or 0.43 without Cr on BN, which was 2.2 eV too low. Three more were stopped unfinished.", "properties": {"electron barrier": {"bar": "missed, with an error in a change of substrate of 0.63 eV, against a bar of 0.40 and 1.31 for predicting no change", "least_change_taken_as_resolved": "0.65 eV"}, "hole barrier": {"bar": "missed, with an error in a change of substrate of 0.80 eV, against a bar of 0.40 and 1.71 for predicting no change", "least_change_taken_as_resolved": "0.8 eV"}}, "failed": {"a barrier's change between two metals on one substrate": "an error of 0.44 eV, against a bar of 0.40 and 0.38 for predicting no change", "work of separation": "an error in a change of 1.04 J/m², against a bar of 0.45 and 0.54 for predicting no change"}}, "warnings": ["Only those faces of La₂SiO₅ that have small cells were tried, so it may have one of lower energy.", "Nothing tests how far the two crystals would react in time, or whether this interface could be grown. Other faces, endings or oxygen contents can give very different values."], "caution": "Some of these results are doubtful; see the notes after them.", "substrate": {"formula": "La2SiO5", "space_group": "P2_1/c", "lattice_lengths_A": [9.279, 7.502, 7.012], "face": "(100)", "cells_in_the_ending": 1, "outer_planes_before_relaxing": "La₂O₂, O₂ at 0.4 Å, Si₂O₂ at 1.0 Å, O₄ at 2.6 Å", "on_the_relaxed_bare_face": "each element's outermost atom lies at a depth of 0.0 Å for O, 0.1 Å for La and 0.6 Å for Si", "hse06_gap_eV": 6.24, "r2scan_rvv10_gap_without_spin_orbit_coupling_eV": 5.07, "spin_orbit_coupling_included": true, "bare_ionisation_energy_eV": 6.04, "bare_electron_affinity_eV": -0.2}, "film": {"formula": "Ag", "space_group": "Fm-3m", "lattice_lengths_A": [4.083, 4.083, 4.083], "face": "(111)", "cells_in_the_ending": 1, "outer_planes_before_relaxing": "Ag, Ag at 2.4 Å", "note": "The lattice lengths are the unstrained crystal's, and the bare levels the strained film's.", "bare_work_function_eV": 4.52}, "fit": "15 cells of Ag(111) on 2 of La₂SiO₅(100), with [13-4] along [01-1], in 105.2 Å² and 267 atoms; the film is strained by +0.0% and −2.9% in the plane and +1.3% along its normal", "values": {"electron_barrier_eV": 2.91, "hole_barrier_eV": 3.33, "work_of_separation_J_per_m2": 0.75, "shortest_distance_across_A": 2.42, "interface_dipole_eV": 1.81}, "standard_errors": {}, "definitions": {"electron_barrier_eV": "The substrate's conduction edge less the Fermi level.", "hole_barrier_eV": "The Fermi level less the substrate's valence edge.", "work_of_separation_J_per_m2": "The energy to part the interface into two relaxed slabs, with the film still strained.", "shortest_distance_across_A": "The shortest distance between an atom of the substrate and one of the film.", "interface_dipole_eV": "How far joining raises the film's levels against the substrate's, from where a common vacuum level puts them."}, "search": ["the learned potential PET-MAD, with D3's dispersion, relaxed 32 placings, and has a work of separation of 0.82 J/m² for this one", "La₂SiO₅ ends, before relaxing and in one cell of its face, in La₂O₂, O₂ at 0.4 Å, Si₂O₂ at 1.0 Å, O₄ at 2.6 Å"], "other_endings": [], "bonding": "shortest distance across 2.42 Å (Ag–O, the film's atom first); contacts within 1.17 times their covalent radii and 0.7 Å of both atoms' shortest: Ag–O 1.9 per nm² at 2.42–2.44 Å, Ag–La 7.6 per nm² at 3.07–3.75 Å", "structure": {"cell_A": [[7.012, 7.502, 0.0], [-7.012, 7.502, 0.0], [0.0, 0.0, 50.4]], "symbols": "O O La La O O Si Si O O O O O O La La La La O O O O O O Si Si O O La La O O O O La La O O Si Si O O O O O O La La La La O O O O O O Si Si O O La La O O O O La La O O Si Si O O O O O O La La La La O O O O O O Si Si O O La La O O O O La La O O Si Si O O O O O O La La La La O O O O O O Si Si O O La La O O O O La La O O Si Si O O O O O O La La La La O O O O O O Si Si O O La La O O O O La La O O Si Si O O O O O O La La La La O O O O O O Si Si O O La La O O Ag Ag Ag Ag Ag Ag Ag Ag Ag Ag Ag Ag Ag Ag Ag Ag Ag Ag Ag Ag Ag Ag Ag Ag Ag Ag Ag Ag Ag Ag Ag Ag Ag Ag Ag Ag Ag Ag Ag Ag Ag Ag Ag Ag Ag Ag Ag Ag Ag Ag Ag Ag Ag Ag Ag Ag Ag Ag Ag Ag Ag Ag Ag Ag Ag Ag Ag Ag Ag Ag Ag Ag Ag Ag Ag", "substrate_atoms": 192, "positions_from_the_learned_potential_A": [[-3.82, 9.56, 7.01], [-0.32, 9.19, 7.02], [3.08, 4.42, 6.99], [-0.43, 14.33, 6.98], [-1.63, 11.69, 6.97], [1.88, 7.06, 6.96], [-4.02, 8.07, 7.6], [-0.51, 10.67, 7.6], [0.81, 4.18, 7.63], [4.32, 7.07, 7.63], [-4.26, 8.32, 9.24], [-0.76, 10.43, 9.24], [3.13, 4.63, 9.24], [-0.37, 14.11, 9.24], [0.79, 4.69, 10.12], [4.3, 6.56, 10.12], [-2.99, 10.24, 10.37], [0.52, 1.01, 10.36], [1.76, 2.82, 11.25], [-1.75, 8.43, 11.25], [2.02, 6.49, 11.32], [-1.49, 12.26, 11.32], [-2.89, 10.72, 12.83], [-6.4, 8.03, 12.83], [1.83, 6.92, 12.88], [-1.68, 11.84, 12.88], [-0.41, 10.97, 13.46], [-3.92, 7.78, 13.46], [1.92, 2.6, 13.68], [-1.58, 8.66, 13.68], [1.59, 5.65, 13.84], [5.09, 5.61, 13.84], [0.29, 1.86, 15.47], [-3.22, 9.4, 15.47], [-0.05, 12.41, 15.63], [3.46, 6.35, 15.63], [2.29, 4.03, 15.84], [5.79, 7.22, 15.84], [0.05, 0.58, 16.42], [-3.46, 10.67, 16.42], [-2.25, 11.78, 16.47], [1.26, 6.97, 16.47], [-0.15, 8.5, 18.0], [-3.66, 10.26, 18.0], [0.12, 4.7, 18.05], [3.62, 6.55, 18.05], [-2.15, 12.19, 18.95], [1.36, 6.57, 18.95], [1.06, 2.82, 19.15], [-2.44, 8.44, 19.15], [-1.2, 10.3, 20.04], [-4.71, 8.45, 20.04], [6.07, 6.51, 20.1], [2.57, 4.74, 20.1], [1.16, 3.22, 21.62], [-2.35, 8.03, 21.62], [5.88, 6.92, 21.67], [2.37, 4.34, 21.67], [-3.38, 10.97, 22.25], [0.13, 0.28, 22.25], [-1.04, 10.1, 22.47], [-4.55, 8.66, 22.47], [-1.37, 13.15, 22.63], [2.13, 5.61, 22.63], [-2.68, 9.36, 24.26], [0.83, 1.89, 24.26], [4.0, 4.91, 24.42], [0.5, 6.35, 24.42], [-0.67, 11.53, 24.64], [2.83, 7.22, 24.64], [-2.91, 8.09, 25.22], [0.59, 3.17, 25.22], [1.8, 4.28, 25.27], [5.31, 6.97, 25.27], [-3.11, 8.5, 26.78], [0.4, 2.75, 26.78], [4.16, 4.69, 26.83], [0.66, 6.55, 26.83], [1.89, 4.73, 27.73], [5.39, 6.52, 27.73], [-1.88, 10.33, 27.96], [-5.39, 8.42, 27.97], [-4.2, 10.33, 28.81], [-0.69, 8.42, 28.78], [3.15, 6.57, 28.9], [-0.38, 12.19, 28.89], [-1.88, 10.81, 30.45], [-5.37, 7.95, 30.47], [2.91, 6.91, 30.52], [-0.57, 11.83, 30.51], [0.56, 3.26, 31.07], [-2.92, 7.99, 31.03], [-4.13, 10.43, 31.12], [-0.61, 8.33, 31.09], [2.71, 5.49, 31.27], [-0.69, 13.24, 31.29], [3.19, 9.56, 7.01], [-0.32, 1.68, 7.02], [-3.93, 4.42, 6.99], [-0.43, 6.83, 6.98], [-1.63, 4.18, 6.97], [-5.14, 7.06, 6.96], [3.0, 8.07, 7.6], [-0.51, 3.17, 7.6], [0.81, 11.68, 7.63], [-2.7, 7.07, 7.63], [2.75, 8.32, 9.24], [-0.76, 2.93, 9.24], [-3.88, 4.63, 9.24], [-0.37, 6.61, 9.24], [0.79, 12.2, 10.12], [-2.71, 6.56, 10.12], [4.02, 10.24, 10.37], [0.52, 8.51, 10.36], [1.76, 10.32, 11.25], [5.26, 8.43, 11.25], [-4.99, 6.49, 11.32], [-1.49, 4.76, 11.32], [-2.89, 3.22, 12.83], [0.61, 8.03, 12.83], [-5.18, 6.92, 12.88], [-1.68, 4.34, 12.88], [-0.41, 3.47, 13.46], [3.09, 7.78, 13.46], [1.92, 10.1, 13.68], [5.43, 8.66, 13.68], [1.59, 13.15, 13.84], [-1.92, 5.61, 13.84], [0.29, 9.36, 15.47], [3.79, 9.4, 15.47], [-0.05, 4.91, 15.63], [-3.55, 6.35, 15.63], [2.29, 11.53, 15.84], [-1.22, 7.22, 15.84], [0.05, 8.09, 16.42], [3.55, 10.67, 16.42], [-2.25, 4.28, 16.47], [-5.75, 6.97, 16.47], [-0.15, 0.99, 18.0], [3.36, 10.26, 18.0], [0.12, 12.2, 18.05], [-3.39, 6.55, 18.05], [-2.15, 4.69, 18.95], [-5.66, 6.57, 18.95], [1.06, 10.32, 19.15], [4.57, 8.44, 19.15], [-1.2, 2.8, 20.04], [2.3, 8.45, 20.04], [-0.94, 6.51, 20.1], [2.57, 12.25, 20.1], [1.16, 10.72, 21.62], [4.66, 8.03, 21.62], [-1.13, 6.92, 21.67], [2.37, 11.84, 21.67], [3.64, 10.97, 22.25], [0.13, 7.78, 22.25], [-1.04, 2.6, 22.47], [2.47, 8.66, 22.47], [-1.37, 5.65, 22.63], [-4.88, 5.61, 22.63], [4.34, 9.36, 24.26], [0.83, 9.4, 24.26], [-3.01, 4.91, 24.42], [0.5, 13.85, 24.42], [-0.67, 4.03, 24.64], [-4.18, 7.22, 24.64], [4.1, 8.09, 25.22], [0.59, 10.67, 25.22], [1.8, 11.78, 25.27], [-1.7, 6.97, 25.27], [3.91, 8.5, 26.78], [0.4, 10.26, 26.78], [-2.85, 4.7, 26.84], [0.67, 14.06, 26.83], [1.88, 12.23, 27.74], [-1.62, 6.52, 27.74], [-1.87, 2.82, 27.96], [1.63, 8.43, 27.95], [2.83, 10.33, 28.78], [-0.68, 0.91, 28.81], [-3.87, 6.58, 28.91], [-0.35, 4.66, 28.91], [-1.88, 3.28, 30.44], [1.62, 7.95, 30.42], [-4.07, 6.93, 30.53], [-0.58, 4.32, 30.53], [0.59, 10.77, 30.96], [4.06, 7.95, 31.04], [2.89, 10.45, 31.1], [-0.63, 0.8, 31.12], [-4.2, 5.5, 31.28], [-0.77, 5.73, 31.28], [0.43, 6.55, 43.44], [0.44, 8.19, 41.04], [-0.96, 7.33, 38.66], [0.44, 6.42, 36.24], [0.47, 8.1, 34.04], [1.84, 4.05, 43.44], [1.84, 5.69, 41.04], [0.44, 4.83, 38.66], [1.83, 3.99, 36.29], [1.88, 5.61, 33.68], [-3.77, 9.05, 43.44], [-3.77, 10.69, 41.04], [1.84, 2.33, 38.66], [-3.77, 8.92, 36.35], [-3.75, 10.6, 34.11], [-2.37, 6.55, 43.44], [-2.37, 8.19, 41.04], [-3.77, 7.33, 38.66], [-2.36, 6.43, 36.17], [-2.4, 8.12, 33.91], [-0.97, 4.05, 43.44], [-0.97, 5.69, 41.04], [-2.37, 4.83, 38.66], [-0.95, 3.98, 36.25], [-0.96, 5.62, 33.7], [0.43, 1.55, 43.44], [0.44, 3.19, 41.04], [-0.96, 2.33, 38.66], [0.46, 1.48, 36.34], [0.45, 3.11, 33.85], [-5.17, 6.55, 43.44], [-5.17, 8.19, 41.04], [-6.57, 7.33, 38.66], [-5.17, 6.44, 36.19], [-5.19, 8.12, 33.91], [-3.77, 4.05, 43.44], [-3.77, 5.69, 41.04], [1.84, 12.33, 38.66], [3.25, 11.49, 36.3], [-3.8, 5.58, 33.71], [4.64, 9.05, 43.44], [-2.37, 3.19, 41.04], [3.24, 9.83, 38.66], [4.63, 8.97, 36.35], [-2.35, 3.11, 33.96], [6.04, 6.55, 43.44], [6.05, 8.19, 41.04], [4.65, 7.33, 38.66], [-0.96, 13.93, 36.3], [6.05, 8.11, 34.13], [0.43, 11.55, 43.44], [0.44, 13.19, 41.04], [-0.96, 12.33, 38.66], [0.43, 11.48, 36.3], [0.41, 13.1, 33.71], [1.84, 9.05, 43.44], [1.84, 10.69, 41.04], [0.44, 9.83, 38.66], [1.85, 8.94, 36.35], [1.82, 10.58, 34.05], [3.24, 6.55, 43.44], [3.24, 8.19, 41.04], [1.84, 7.33, 38.66], [3.24, 6.45, 36.19], [3.27, 8.13, 33.85], [-2.37, 11.55, 43.44], [4.64, 5.69, 41.04], [3.24, 4.83, 38.66], [-2.36, 11.48, 36.33], [4.66, 5.59, 33.78], [-0.97, 9.05, 43.44], [-0.97, 10.69, 41.04], [-2.37, 9.83, 38.66], [-0.97, 8.95, 36.32], [-0.98, 10.58, 33.92]], "relaxed_positions_A": [[-3.82, 9.56, 7.01], [-0.32, 9.19, 7.02], [3.08, 4.42, 6.99], [-0.43, 14.33, 6.98], [-1.63, 11.69, 6.97], [1.88, 7.06, 6.96], [-4.02, 8.07, 7.6], [-0.51, 10.67, 7.6], [0.81, 4.18, 7.63], [4.32, 7.07, 7.63], [-4.26, 8.32, 9.24], [-0.76, 10.43, 9.24], [3.13, 4.63, 9.24], [-0.37, 14.11, 9.24], [0.79, 4.69, 10.12], [4.3, 6.56, 10.12], [-2.99, 10.24, 10.37], [0.52, 1.01, 10.36], [1.76, 2.82, 11.25], [-1.75, 8.43, 11.25], [2.02, 6.49, 11.32], [-1.49, 12.26, 11.32], [-2.89, 10.72, 12.83], [-6.4, 8.03, 12.83], [1.83, 6.92, 12.88], [-1.68, 11.84, 12.88], [-0.41, 10.97, 13.46], [-3.92, 7.78, 13.46], [1.92, 2.6, 13.68], [-1.58, 8.66, 13.68], [1.59, 5.65, 13.84], [5.09, 5.61, 13.84], [0.29, 1.86, 15.47], [-3.22, 9.4, 15.47], [-0.05, 12.41, 15.63], [3.46, 6.35, 15.63], [2.29, 4.03, 15.84], [5.79, 7.22, 15.84], [0.05, 0.58, 16.42], [-3.46, 10.67, 16.42], [-2.25, 11.78, 16.47], [1.26, 6.97, 16.47], [-0.15, 8.5, 18.0], [-3.66, 10.26, 18.0], [0.12, 4.7, 18.05], [3.62, 6.55, 18.05], [-2.15, 12.19, 18.95], [1.36, 6.57, 18.95], [1.06, 2.82, 19.15], [-2.44, 8.44, 19.15], [-1.2, 10.3, 20.04], [-4.71, 8.45, 20.04], [6.07, 6.51, 20.1], [2.57, 4.74, 20.1], [1.16, 3.22, 21.62], [-2.35, 8.03, 21.62], [5.88, 6.92, 21.67], [2.37, 4.34, 21.67], [-3.38, 10.97, 22.25], [0.13, 0.28, 22.25], [-1.04, 10.1, 22.47], [-4.55, 8.66, 22.47], [-1.37, 13.15, 22.63], [2.13, 5.61, 22.63], [-2.68, 9.36, 24.26], [0.83, 1.89, 24.26], [4.0, 4.91, 24.42], [0.5, 6.35, 24.42], [-0.67, 11.53, 24.64], [2.83, 7.22, 24.64], [-2.91, 8.09, 25.22], [0.59, 3.17, 25.22], [1.8, 4.28, 25.27], [5.31, 6.97, 25.27], [-3.11, 8.49, 26.79], [0.4, 2.75, 26.79], [4.17, 4.68, 26.84], [0.66, 6.56, 26.85], [1.89, 4.72, 27.73], [5.39, 6.53, 27.72], [-1.88, 10.33, 27.98], [-5.38, 8.42, 27.99], [-4.19, 10.34, 28.81], [-0.69, 8.42, 28.8], [3.16, 6.55, 28.92], [-0.37, 12.21, 28.9], [-1.88, 10.83, 30.46], [-5.37, 7.94, 30.49], [2.91, 6.9, 30.54], [-0.57, 11.85, 30.53], [0.56, 3.28, 31.13], [-2.91, 7.97, 31.06], [-4.13, 10.47, 31.12], [-0.61, 8.3, 31.1], [2.71, 5.49, 31.3], [-0.69, 13.24, 31.33], [3.19, 9.56, 7.01], [-0.32, 1.68, 7.02], [-3.93, 4.42, 6.99], [-0.43, 6.83, 6.98], [-1.63, 4.18, 6.97], [-5.14, 7.06, 6.96], [3.0, 8.07, 7.6], [-0.51, 3.17, 7.6], [0.81, 11.68, 7.63], [-2.7, 7.07, 7.63], [2.75, 8.32, 9.24], [-0.76, 2.93, 9.24], [-3.88, 4.63, 9.24], [-0.37, 6.61, 9.24], [0.79, 12.2, 10.12], [-2.71, 6.56, 10.12], [4.02, 10.24, 10.37], [0.52, 8.51, 10.36], [1.76, 10.32, 11.25], [5.26, 8.43, 11.25], [-4.99, 6.49, 11.32], [-1.49, 4.76, 11.32], [-2.89, 3.22, 12.83], [0.61, 8.03, 12.83], [-5.18, 6.92, 12.88], [-1.68, 4.34, 12.88], [-0.41, 3.47, 13.46], [3.09, 7.78, 13.46], [1.92, 10.1, 13.68], [5.43, 8.66, 13.68], [1.59, 13.15, 13.84], [-1.92, 5.61, 13.84], [0.29, 9.36, 15.47], [3.79, 9.4, 15.47], [-0.05, 4.91, 15.63], [-3.55, 6.35, 15.63], [2.29, 11.53, 15.84], [-1.22, 7.22, 15.84], [0.05, 8.09, 16.42], [3.55, 10.67, 16.42], [-2.25, 4.28, 16.47], [-5.75, 6.97, 16.47], [-0.15, 0.99, 18.0], [3.36, 10.26, 18.0], [0.12, 12.2, 18.05], [-3.39, 6.55, 18.05], [-2.15, 4.69, 18.95], [-5.66, 6.57, 18.95], [1.06, 10.32, 19.15], [4.57, 8.44, 19.15], [-1.2, 2.8, 20.04], [2.3, 8.45, 20.04], [-0.94, 6.51, 20.1], [2.57, 12.25, 20.1], [1.16, 10.72, 21.62], [4.66, 8.03, 21.62], [-1.13, 6.92, 21.67], [2.37, 11.84, 21.67], [3.64, 10.97, 22.25], [0.13, 7.78, 22.25], [-1.04, 2.6, 22.47], [2.47, 8.66, 22.47], [-1.37, 5.65, 22.63], [-4.88, 5.61, 22.63], [4.34, 9.36, 24.26], [0.83, 9.4, 24.26], [-3.01, 4.91, 24.42], [0.5, 13.85, 24.42], [-0.67, 4.03, 24.64], [-4.18, 7.22, 24.64], [4.1, 8.09, 25.22], [0.59, 10.67, 25.22], [1.8, 11.78, 25.27], [-1.7, 6.97, 25.27], [3.91, 8.5, 26.79], [0.4, 10.26, 26.79], [-2.84, 4.69, 26.85], [0.67, 14.07, 26.84], [1.89, 12.22, 27.72], [-1.62, 6.52, 27.73], [-1.87, 2.83, 27.98], [1.63, 8.42, 27.97], [2.84, 10.34, 28.8], [-0.68, 0.91, 28.82], [-3.87, 6.56, 28.93], [-0.34, 4.68, 28.94], [-1.88, 3.3, 30.46], [1.62, 7.94, 30.43], [-4.06, 6.91, 30.56], [-0.58, 4.33, 30.56], [0.59, 10.78, 30.99], [4.06, 7.93, 31.09], [2.89, 10.47, 31.1], [-0.63, 0.75, 31.12], [-4.2, 5.5, 31.34], [-0.75, 5.74, 31.33], [0.43, 6.59, 43.44], [0.43, 8.24, 41.04], [-0.97, 7.37, 38.67], [0.43, 6.44, 36.27], [0.48, 8.1, 34.09], [1.83, 4.09, 43.44], [1.84, 5.74, 41.04], [0.44, 4.87, 38.67], [1.82, 4.02, 36.3], [1.88, 5.61, 33.71], [-3.78, 9.1, 43.44], [-3.77, 10.74, 41.04], [1.84, 2.37, 38.67], [-3.77, 8.94, 36.38], [-3.75, 10.59, 34.16], [-2.37, 6.59, 43.44], [-2.37, 8.24, 41.04], [-3.77, 7.37, 38.67], [-2.37, 6.45, 36.21], [-2.4, 8.11, 33.96], [-0.97, 4.09, 43.44], [-0.97, 5.74, 41.04], [-2.37, 4.87, 38.67], [-0.95, 4.0, 36.26], [-0.96, 5.62, 33.73], [0.43, 1.59, 43.44], [0.43, 3.24, 41.04], [-0.97, 2.37, 38.67], [0.46, 1.51, 36.37], [0.45, 3.1, 33.87], [-5.18, 6.59, 43.44], [-5.17, 8.24, 41.04], [-6.58, 7.37, 38.67], [-5.18, 6.46, 36.23], [-5.19, 8.12, 33.96], [-3.78, 4.09, 43.44], [-3.77, 5.74, 41.04], [1.84, 12.38, 38.67], [3.25, 11.52, 36.32], [-3.8, 5.58, 33.74], [4.64, 9.1, 43.44], [-2.37, 3.24, 41.04], [3.24, 9.88, 38.67], [4.62, 8.99, 36.38], [-2.36, 3.1, 34.01], [6.04, 6.59, 43.44], [6.04, 8.24, 41.04], [4.64, 7.37, 38.67], [-0.96, 13.95, 36.33], [6.04, 8.12, 34.18], [0.43, 11.6, 43.44], [0.43, 13.24, 41.04], [-0.97, 12.38, 38.67], [0.42, 11.5, 36.31], [0.41, 13.11, 33.76], [1.83, 9.1, 43.44], [1.84, 10.74, 41.04], [0.44, 9.88, 38.67], [1.85, 8.96, 36.38], [1.81, 10.58, 34.09], [3.24, 6.59, 43.44], [3.24, 8.24, 41.04], [1.84, 7.37, 38.67], [3.24, 6.48, 36.22], [3.27, 8.12, 33.88], [-2.37, 11.6, 43.44], [4.64, 5.74, 41.04], [3.24, 4.87, 38.67], [-2.36, 11.51, 36.35], [4.66, 5.58, 33.85], [-0.97, 9.1, 43.44], [-0.97, 10.74, 41.04], [-2.37, 9.88, 38.67], [-0.97, 8.98, 36.35], [-0.97, 10.57, 33.95]], "largest_force_eV_per_A": 0.016}, "notes_on_the_results": {"known_limit": "Against measurements of liquid metals on crystals with a gap, this method's works of separation did worse than predicting no change. They are those of ideal, clean faces, and can be many times the measured ones, above all on diamond, SiC and nitrides. "}, "run_times": ["structure search with the learned potential PET-MAD and D3 (267 atoms): 562 s on 16 vCPUs (AMD EPYC).", "r²SCAN+rVV10 potentials and edges of a bulk crystal in our DFT code (32 atoms): 19 s on 16 vCPUs (Intel Xeon).", "HSE06 band edges of a bulk crystal in our DFT code (32 atoms): 12 s on 60 vCPUs (AMD EPYC).", "r²SCAN+rVV10 relaxation of a slab in our DFT code, 3 runs (75 to 267 atoms): 41 to 2,158 s each on 16 vCPUs (AMD EPYC, Intel Xeon).", "r²SCAN+rVV10 single point of a slab in our DFT code, 2 runs (192 to 267 atoms): 196 to 755 s each on 60 vCPUs (AMD EPYC).", "r²SCAN+rVV10 single point of a slab in our DFT code (75 atoms): 153 s on 16 vCPUs (AMD EPYC)."]}